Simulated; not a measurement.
{"material": "Pmn2₁ Te₂SO₇(010) on P6₃mc CdSe(10-10)", "family": "junctions of semiconductors and insulators", "design": {"substrate": "CdSe", "film": "Te2SO7", "fit": 1}, "method": "One abrupt interface between two stoichiometric slabs in vacuum, at 0 K, with the film strained to the substrate. Indices are on the axes of each space group's standard setting. Each crystal was relaxed beforehand in r²SCAN+rVV10 in VASP. The learned potential PET-MAD ranked its faces and endings, and with D3 chose the arrangement, and but for magnetic metals and some other magnets set the film's thinning and inner displacements and each slab's far face, which DFT holds as they are. r²SCAN+rVV10 in our DFT code (PAW, 480 eV, dipole correction) relaxed up to 6 Å on each side of the interface, and the same atoms of each slab alone, for up to three pairs of endings. The values are those of the pair with the highest work of separation less the cost of its two cuts, which is the potential's less what the bare slabs gain in DFT. Band edges are those of the unstrained bulk crystals in HSE06, plus any spin–orbit shift from r²SCAN in VASP, lined up by the atoms' potentials in each slab's middle, and followed to the interface along any field there.", "check_against_measurements": {"summary": "The valence offsets were compared with published measurements on 103 pairs, whatever face was measured, and the conduction offsets on 40, many of them derived from measured gaps. They were 0.91 and 0.93 eV off (root mean square). Half of the valence offsets were within 0.38 eV, but 19 missed by over 1 eV, and the worst by 3.9 eV. Sorted afterwards, those with a face that is said to be made neutral by a partly filled plane, or with a warning of a field, did no better than predicting no change, and those with a gap of over 6 eV were about 1.2 eV off. The work and the dipole are unchecked. About a fifth of the library was added after this comparison: most of its magnets, ordered alloys and semimetals, every crystal of over 24 atoms, and those with Pr, Nd or a noble gas.", "properties": {"valence offset": {"bar": "missed, with a mean error in a change of 0.92 eV, against a bar of 0.35 and 1.76 for predicting no change", "least_change_taken_as_resolved": "0.95 eV"}, "conduction offset": {"bar": "missed, with a mean error in a change of 0.70 eV, against a bar of 0.35 and 1.42 for predicting no change", "least_change_taken_as_resolved": "0.95 eV"}}}, "warnings": ["Nothing tests how far the two crystals would react in time, or whether this interface could be grown. Other faces, endings or oxygen contents can give very different values."], "substrate": {"formula": "CdSe", "space_group": "P6_3mc", "lattice_lengths_A": [4.328, 4.328, 7.049], "face": "(10-10)", "cells_in_the_ending": 1, "outer_planes_before_relaxing": "CdSe, CdSe at 1.2 Å", "on_the_relaxed_bare_face": "each element's outermost atom lies at a depth of 0.0 Å for Se and 0.8 Å for Cd", "hse06_gap_eV": 1.46, "r2scan_rvv10_gap_without_spin_orbit_coupling_eV": 1.08, "spin_orbit_coupling_included": true, "bare_ionisation_energy_eV": 6.23, "bare_electron_affinity_eV": 4.77}, "film": {"formula": "Te2SO7", "space_group": "Pmn2_1", "lattice_lengths_A": [8.824, 6.931, 4.598], "face": "(010)", "cells_in_the_ending": 1, "outer_planes_before_relaxing": "O, SO₂ at 1.5 Å, O at 2.4 Å", "on_the_relaxed_bare_face": "each element's outermost atom lies at a depth of 0.0 Å for O, 1.3 Å for S and 3.2 Å for Te", "note": "The lattice lengths are the unstrained crystal's, and the bare levels the strained film's.", "hse06_gap_eV": 4.83, "r2scan_rvv10_gap_without_spin_orbit_coupling_eV": 4.11, "spin_orbit_coupling_included": true, "bare_ionisation_energy_eV": 9.1, "bare_electron_affinity_eV": 4.27}, "fit": "3 cells of Te₂SO₇(010) on 4 of CdSe(10-10), with [100] along [1-210], in 122.0 Å² and 276 atoms; the film is strained by +2.2% and −1.9% in the plane and +0.1% along its normal", "values": {"valence_offset_eV": -3.07, "conduction_offset_eV": 0.3, "work_of_separation_J_per_m2": 0.13, "shortest_distance_across_A": 3.15, "interface_dipole_eV": -0.2, "alignment": "straddling (type I), with the lower conduction edge in CdSe and the higher valence edge in CdSe"}, "standard_errors": {}, "definitions": {"valence_offset_eV": "The film's valence edge less the substrate's.", "conduction_offset_eV": "The film's conduction edge less the substrate's.", "work_of_separation_J_per_m2": "The energy to part the interface into two relaxed slabs, with the film still strained.", "shortest_distance_across_A": "The shortest distance between an atom of the substrate and one of the film.", "interface_dipole_eV": "How far joining raises the film's levels against the substrate's, from where a common vacuum level puts them."}, "search": ["the learned potential PET-MAD, with D3's dispersion, relaxed 32 placings, and has a work of separation of 0.18 J/m² for this one", "CdSe ends, before relaxing and in one cell of its face, in CdSe, CdSe at 1.2 Å", "Te₂SO₇ ends, before relaxing and in one cell of its face, in O, SO₂ at 1.5 Å, O at 2.4 Å"], "other_endings": [], "bonding": "shortest distance across 3.15 Å (O–Cd, the film's atom first); contacts within 1.17 times their covalent radii and 0.7 Å of both atoms' shortest: none", "structure": {"cell_A": [[8.657, 0.0, 0.0], [0.0, 14.097, 0.0], [0.0, 0.0, 60.48]], "symbols": "Cd Se Cd Se Cd Se Cd Se Cd Se Cd Se Cd Se Cd Se Cd Se Cd Se Cd Se Cd Se Cd Se Cd Se Cd Se Cd Se Cd Se Cd Se Cd Se Cd Se Cd Se Cd Se Cd Se Cd Se Cd Se Cd Se Cd Se Cd Se Cd Se Cd Se Cd Se Cd Se Cd Se Cd Se Cd Se Cd Se Cd Se Cd Se Cd Se Cd Se Cd Se Cd Se Cd Se Cd Se Cd Se Cd Se Cd Se Cd Se O S O O O Te Te O O O O O O Te Te O O O O S S O O O O Te Te O O O O O O Te Te O O O O S S O O O O Te Te O O O O O O Te Te O O O S O O S O O O Te Te O O O O O O Te Te O O O O S S O O O O Te Te O O O O O O Te Te O O O O S S O O O O Te Te O O O O O O Te Te O O O S O O S O O O Te Te O O O O O O Te Te O O O O S S O O O O Te Te O O O O O O Te Te O O O O S S O O O O Te Te O O O O O O Te Te O O O S O", "substrate_atoms": 96, "positions_from_the_learned_potential_A": [[2.17, 6.54, 8.6], [2.16, 4.15, 7.76], [0.0, 3.52, 9.11], [0.0, 0.8, 9.23], [4.33, 7.0, 11.75], [4.33, 4.35, 11.66], [2.16, 3.52, 12.94], [2.16, 0.87, 12.94], [2.16, 7.05, 15.44], [2.16, 4.39, 15.44], [0.0, 3.52, 16.69], [0.0, 0.87, 16.69], [4.33, 7.05, 19.19], [4.33, 4.39, 19.19], [2.16, 3.52, 20.44], [2.16, 0.87, 20.44], [2.16, 7.05, 22.94], [2.16, 4.39, 22.94], [0.0, 3.43, 24.12], [8.66, 0.8, 24.26], [4.33, 7.0, 26.67], [4.31, 4.29, 26.76], [2.05, 3.07, 27.52], [2.23, 0.62, 28.16], [2.17, 13.58, 8.6], [2.16, 11.2, 7.76], [0.0, 10.57, 9.11], [0.0, 7.85, 9.23], [4.33, 14.05, 11.75], [4.33, 11.4, 11.66], [2.16, 10.57, 12.94], [2.16, 7.92, 12.94], [2.16, 14.1, 15.44], [2.16, 11.44, 15.44], [0.0, 10.57, 16.69], [0.0, 7.92, 16.69], [4.33, 14.1, 19.19], [4.33, 11.44, 19.19], [2.16, 10.57, 20.44], [2.16, 7.92, 20.44], [2.16, 14.1, 22.94], [2.16, 11.44, 22.94], [8.66, 10.48, 24.09], [8.66, 7.85, 24.22], [4.34, 0.05, 26.73], [4.33, 11.43, 26.66], [2.12, 10.16, 27.3], [2.24, 7.75, 28.0], [6.5, 6.54, 8.6], [6.49, 4.15, 7.76], [4.33, 3.52, 9.11], [4.33, 0.8, 9.23], [0.0, 7.0, 11.75], [8.66, 4.35, 11.66], [6.49, 3.52, 12.94], [6.49, 0.87, 12.94], [6.49, 7.05, 15.44], [6.49, 4.39, 15.44], [4.33, 3.52, 16.69], [4.33, 0.87, 16.69], [8.66, 7.05, 19.19], [8.66, 4.39, 19.19], [6.49, 3.52, 20.44], [6.49, 0.87, 20.44], [6.49, 7.05, 22.94], [6.49, 4.39, 22.94], [4.33, 3.52, 24.22], [4.33, 0.86, 24.17], [0.01, 7.07, 26.86], [8.65, 4.38, 26.58], [6.58, 3.08, 27.48], [6.44, 0.65, 28.16], [6.5, 13.58, 8.6], [6.49, 11.2, 7.76], [4.33, 10.57, 9.11], [4.33, 7.85, 9.23], [0.0, 14.05, 11.75], [8.66, 11.4, 11.66], [6.49, 10.57, 12.94], [6.49, 7.92, 12.94], [6.49, 14.1, 15.44], [6.49, 11.44, 15.44], [4.33, 10.57, 16.69], [4.33, 7.92, 16.69], [8.66, 14.1, 19.19], [8.66, 11.44, 19.19], [6.49, 10.57, 20.44], [6.49, 7.92, 20.44], [6.49, 14.1, 22.94], [6.49, 11.44, 22.94], [4.33, 10.56, 24.17], [4.33, 7.9, 24.14], [0.0, 0.03, 26.92], [8.65, 11.43, 26.53], [6.53, 10.14, 27.29], [6.43, 7.74, 28.02], [4.37, 4.79, 52.72], [4.37, 0.7, 51.44], [3.15, 1.56, 51.24], [5.59, 1.56, 51.24], [4.37, 4.4, 50.3], [2.64, 2.8, 49.5], [6.1, 2.78, 49.48], [1.89, 1.16, 48.86], [6.82, 1.13, 48.84], [4.36, 2.23, 48.85], [0.04, 4.58, 47.5], [2.47, 3.5, 47.61], [6.28, 3.47, 47.59], [1.81, 0.46, 46.97], [6.93, 0.44, 46.95], [4.38, 4.97, 45.91], [0.06, 2.07, 45.88], [1.26, 4.0, 45.04], [7.47, 3.97, 45.06], [0.05, 3.15, 44.88], [4.39, 0.8, 44.55], [3.15, 1.62, 44.36], [5.59, 1.65, 44.37], [4.4, 4.43, 43.54], [0.03, 2.61, 43.52], [2.6, 2.78, 42.5], [6.14, 2.8, 42.45], [1.97, 1.07, 41.9], [6.66, 1.07, 41.85], [4.35, 2.29, 41.91], [0.02, 4.64, 40.56], [2.33, 3.42, 40.62], [6.29, 3.42, 40.57], [1.82, 0.45, 40.02], [6.93, 0.43, 39.97], [4.38, 4.97, 38.97], [0.06, 2.07, 38.93], [1.26, 4.0, 38.1], [7.47, 3.97, 38.11], [0.05, 3.15, 37.94], [4.39, 0.8, 37.61], [3.15, 1.62, 37.42], [5.59, 1.65, 37.43], [4.4, 4.43, 36.6], [0.05, 2.62, 36.57], [2.61, 2.79, 35.54], [6.15, 2.8, 35.52], [1.98, 1.12, 34.87], [6.78, 1.12, 34.86], [4.38, 2.24, 34.98], [0.04, 4.51, 33.64], [2.49, 3.48, 33.64], [6.24, 3.5, 33.63], [1.81, 0.44, 32.98], [6.95, 0.45, 32.97], [0.04, 2.06, 31.88], [1.28, 4.03, 31.19], [7.48, 4.03, 31.18], [0.05, 3.2, 30.92], [0.05, 2.8, 29.54], [4.37, 0.09, 52.72], [4.37, 10.09, 51.44], [3.15, 10.96, 51.24], [5.59, 10.96, 51.24], [4.37, 13.8, 50.3], [2.64, 12.2, 49.5], [6.1, 12.18, 49.48], [1.89, 10.56, 48.86], [6.82, 10.53, 48.84], [4.36, 11.63, 48.85], [0.04, 13.98, 47.5], [2.47, 12.9, 47.61], [6.28, 12.87, 47.59], [1.81, 9.86, 46.97], [6.93, 9.83, 46.95], [4.38, 0.27, 45.91], [0.06, 11.47, 45.88], [1.26, 13.4, 45.04], [7.47, 13.36, 45.06], [0.05, 12.55, 44.88], [4.39, 10.2, 44.55], [3.15, 11.01, 44.36], [5.59, 11.05, 44.37], [4.4, 13.83, 43.54], [0.03, 12.01, 43.52], [2.6, 12.18, 42.5], [6.14, 12.2, 42.45], [1.97, 10.47, 41.9], [6.66, 10.47, 41.85], [4.35, 11.69, 41.91], [0.02, 14.04, 40.56], [2.33, 12.82, 40.62], [6.29, 12.82, 40.57], [1.82, 9.85, 40.02], [6.93, 9.83, 39.97], [4.38, 0.27, 38.97], [0.06, 11.47, 38.93], [1.26, 13.4, 38.1], [7.47, 13.36, 38.11], [0.05, 12.55, 37.94], [4.39, 10.2, 37.61], [3.15, 11.01, 37.42], [5.59, 11.05, 37.43], [4.4, 13.83, 36.6], [0.05, 12.03, 36.57], [2.62, 12.21, 35.56], [6.15, 12.22, 35.55], [1.97, 10.54, 34.91], [6.79, 10.55, 34.91], [4.38, 11.66, 34.98], [0.05, 14.06, 33.59], [2.5, 12.89, 33.63], [6.25, 12.9, 33.62], [1.79, 9.83, 33.05], [6.97, 9.85, 33.04], [0.05, 11.45, 32.21], [1.28, 13.28, 31.23], [7.5, 13.29, 31.22], [0.06, 12.42, 31.07], [0.07, 11.77, 29.79], [4.37, 9.48, 52.72], [4.37, 5.4, 51.44], [3.15, 6.26, 51.24], [5.59, 6.26, 51.24], [4.37, 9.1, 50.3], [2.64, 7.5, 49.5], [6.1, 7.48, 49.48], [1.89, 5.86, 48.86], [6.82, 5.83, 48.84], [4.36, 6.93, 48.85], [0.04, 9.28, 47.5], [2.47, 8.2, 47.61], [6.28, 8.17, 47.59], [1.81, 5.16, 46.97], [6.93, 5.13, 46.95], [4.38, 9.67, 45.91], [0.06, 6.77, 45.88], [1.26, 8.7, 45.04], [7.47, 8.66, 45.06], [0.05, 7.85, 44.88], [4.39, 5.5, 44.55], [3.15, 6.32, 44.36], [5.59, 6.35, 44.37], [4.4, 9.13, 43.54], [0.03, 7.31, 43.52], [2.6, 7.48, 42.5], [6.14, 7.5, 42.45], [1.97, 5.77, 41.9], [6.66, 5.77, 41.85], [4.35, 6.99, 41.91], [0.02, 9.34, 40.56], [2.33, 8.12, 40.62], [6.29, 8.12, 40.57], [1.82, 5.15, 40.02], [6.93, 5.13, 39.97], [4.38, 9.67, 38.97], [0.06, 6.77, 38.93], [1.26, 8.7, 38.1], [7.47, 8.66, 38.11], [0.05, 7.85, 37.94], [4.39, 5.5, 37.61], [3.15, 6.32, 37.42], [5.59, 6.35, 37.43], [4.4, 9.13, 36.6], [0.05, 7.33, 36.57], [2.61, 7.49, 35.58], [6.14, 7.5, 35.56], [1.93, 5.82, 34.94], [6.82, 5.84, 34.92], [4.38, 6.92, 35.0], [0.04, 9.31, 33.69], [2.52, 8.19, 33.68], [6.21, 8.22, 33.67], [1.77, 5.15, 33.06], [6.98, 5.17, 33.04], [0.03, 6.82, 32.49], [1.26, 8.53, 31.3], [7.49, 8.55, 31.3], [0.04, 7.66, 31.23], [0.03, 6.83, 30.07]], "relaxed_positions_A": [[2.17, 6.54, 8.6], [2.16, 4.15, 7.76], [0.0, 3.52, 9.11], [0.0, 0.8, 9.23], [4.33, 7.0, 11.75], [4.33, 4.35, 11.66], [2.16, 3.52, 12.94], [2.16, 0.87, 12.94], [2.16, 7.05, 15.44], [2.16, 4.39, 15.44], [0.0, 3.52, 16.69], [0.0, 0.87, 16.69], [4.33, 7.05, 19.19], [4.33, 4.39, 19.19], [2.16, 3.52, 20.44], [2.16, 0.87, 20.44], [2.16, 7.05, 22.94], [2.16, 4.39, 22.94], [0.0, 3.47, 24.12], [8.66, 0.82, 24.24], [4.34, 7.04, 26.66], [4.33, 4.32, 26.72], [2.11, 3.03, 27.36], [2.22, 0.62, 28.13], [2.17, 13.58, 8.6], [2.16, 11.2, 7.76], [0.0, 10.57, 9.11], [0.0, 7.85, 9.23], [4.33, 14.05, 11.75], [4.33, 11.4, 11.66], [2.16, 10.57, 12.94], [2.16, 7.92, 12.94], [2.16, 14.1, 15.44], [2.16, 11.44, 15.44], [0.0, 10.57, 16.69], [0.0, 7.92, 16.69], [4.33, 14.1, 19.19], [4.33, 11.44, 19.19], [2.16, 10.57, 20.44], [2.16, 7.92, 20.44], [2.16, 14.1, 22.94], [2.16, 11.44, 22.94], [8.66, 10.49, 24.07], [8.66, 7.86, 24.22], [4.34, 0.03, 26.71], [4.33, 11.42, 26.65], [2.13, 10.14, 27.23], [2.23, 7.75, 28.03], [6.5, 6.54, 8.6], [6.49, 4.15, 7.76], [4.33, 3.52, 9.11], [4.33, 0.8, 9.23], [0.0, 7.0, 11.75], [8.66, 4.35, 11.66], [6.49, 3.52, 12.94], [6.49, 0.87, 12.94], [6.49, 7.05, 15.44], [6.49, 4.39, 15.44], [4.33, 3.52, 16.69], [4.33, 0.87, 16.69], [8.66, 7.05, 19.19], [8.66, 4.39, 19.19], [6.49, 3.52, 20.44], [6.49, 0.87, 20.44], [6.49, 7.05, 22.94], [6.49, 4.39, 22.94], [4.33, 3.52, 24.17], [4.33, 0.86, 24.18], [0.01, 7.08, 26.82], [8.66, 4.37, 26.63], [6.54, 3.04, 27.35], [6.46, 0.64, 28.14], [6.5, 13.58, 8.6], [6.49, 11.2, 7.76], [4.33, 10.57, 9.11], [4.33, 7.85, 9.23], [0.0, 14.05, 11.75], [8.66, 11.4, 11.66], [6.49, 10.57, 12.94], [6.49, 7.92, 12.94], [6.49, 14.1, 15.44], [6.49, 11.44, 15.44], [4.33, 10.57, 16.69], [4.33, 7.92, 16.69], [8.66, 14.1, 19.19], [8.66, 11.44, 19.19], [6.49, 10.57, 20.44], [6.49, 7.92, 20.44], [6.49, 14.1, 22.94], [6.49, 11.44, 22.94], [4.33, 10.56, 24.14], [4.33, 7.91, 24.15], [0.0, 0.03, 26.84], [8.65, 11.43, 26.55], [6.52, 10.12, 27.23], [6.44, 7.73, 28.04], [4.37, 4.78, 52.74], [4.36, 0.69, 51.46], [3.14, 1.55, 51.27], [5.58, 1.55, 51.26], [4.36, 4.39, 50.32], [2.63, 2.79, 49.53], [6.09, 2.77, 49.5], [1.88, 1.15, 48.88], [6.81, 1.12, 48.86], [4.36, 2.23, 48.87], [0.03, 4.57, 47.52], [2.46, 3.49, 47.64], [6.27, 3.47, 47.61], [1.8, 0.45, 46.99], [6.92, 0.43, 46.97], [4.37, 4.96, 45.93], [0.05, 2.06, 45.9], [1.25, 4.0, 45.07], [7.46, 3.96, 45.08], [0.04, 3.14, 44.9], [4.38, 0.79, 44.57], [3.15, 1.61, 44.38], [5.58, 1.64, 44.39], [4.39, 4.42, 43.56], [0.02, 2.6, 43.54], [2.59, 2.77, 42.53], [6.13, 2.79, 42.47], [1.96, 1.06, 41.92], [6.65, 1.06, 41.88], [4.34, 2.28, 41.94], [0.02, 4.63, 40.58], [2.33, 3.41, 40.64], [6.28, 3.41, 40.59], [1.81, 0.44, 40.05], [6.92, 0.42, 39.99], [4.37, 4.96, 38.99], [0.05, 2.06, 38.96], [1.25, 4.0, 38.12], [7.46, 3.96, 38.14], [0.04, 3.14, 37.96], [4.38, 0.79, 37.63], [3.15, 1.61, 37.44], [5.58, 1.64, 37.45], [4.39, 4.42, 36.62], [0.04, 2.61, 36.59], [2.61, 2.8, 35.55], [6.14, 2.8, 35.52], [1.97, 1.14, 34.88], [6.77, 1.14, 34.86], [4.37, 2.24, 35.0], [0.04, 4.52, 33.68], [2.51, 3.5, 33.68], [6.22, 3.52, 33.66], [1.78, 0.45, 33.0], [6.97, 0.45, 32.98], [0.04, 2.02, 32.08], [1.25, 3.95, 31.28], [7.47, 3.96, 31.27], [0.04, 3.11, 31.02], [0.03, 2.6, 29.69], [4.37, 0.08, 52.74], [4.36, 10.09, 51.46], [3.14, 10.95, 51.27], [5.58, 10.95, 51.26], [4.36, 13.79, 50.32], [2.63, 12.19, 49.53], [6.09, 12.17, 49.5], [1.88, 10.55, 48.88], [6.81, 10.52, 48.86], [4.36, 11.62, 48.87], [0.03, 13.97, 47.52], [2.46, 12.89, 47.64], [6.27, 12.86, 47.61], [1.8, 9.85, 46.99], [6.92, 9.82, 46.97], [4.37, 0.26, 45.93], [0.05, 11.46, 45.9], [1.25, 13.39, 45.07], [7.46, 13.35, 45.08], [0.04, 12.54, 44.9], [4.38, 10.19, 44.57], [3.15, 11.01, 44.38], [5.58, 11.04, 44.39], [4.39, 13.82, 43.56], [0.02, 12.0, 43.54], [2.59, 12.17, 42.53], [6.13, 12.19, 42.47], [1.96, 10.46, 41.92], [6.65, 10.46, 41.88], [4.34, 11.68, 41.94], [0.02, 14.03, 40.58], [2.33, 12.81, 40.64], [6.28, 12.81, 40.59], [1.81, 9.84, 40.05], [6.92, 9.82, 39.99], [4.37, 0.26, 38.99], [0.05, 11.46, 38.96], [1.25, 13.39, 38.12], [7.46, 13.35, 38.14], [0.04, 12.54, 37.96], [4.38, 10.19, 37.63], [3.15, 11.01, 37.44], [5.58, 11.04, 37.45], [4.39, 13.82, 36.62], [0.04, 12.02, 36.59], [2.62, 12.22, 35.55], [6.13, 12.22, 35.54], [1.97, 10.56, 34.9], [6.78, 10.56, 34.9], [4.37, 11.67, 34.99], [0.05, 14.04, 33.63], [2.5, 12.92, 33.67], [6.25, 12.91, 33.65], [1.77, 9.83, 33.05], [6.98, 9.84, 33.04], [0.06, 11.44, 32.3], [1.28, 13.27, 31.28], [7.5, 13.27, 31.27], [0.06, 12.4, 31.12], [0.07, 11.7, 29.88], [4.37, 9.48, 52.74], [4.36, 5.39, 51.46], [3.14, 6.25, 51.27], [5.58, 6.25, 51.26], [4.36, 9.09, 50.32], [2.63, 7.49, 49.53], [6.09, 7.47, 49.5], [1.88, 5.85, 48.88], [6.81, 5.82, 48.86], [4.36, 6.92, 48.87], [0.03, 9.27, 47.52], [2.46, 8.19, 47.64], [6.27, 8.16, 47.61], [1.8, 5.15, 46.99], [6.92, 5.13, 46.97], [4.37, 9.66, 45.93], [0.05, 6.76, 45.9], [1.25, 8.69, 45.07], [7.46, 8.66, 45.08], [0.04, 7.84, 44.9], [4.38, 5.49, 44.57], [3.15, 6.31, 44.38], [5.58, 6.34, 44.39], [4.39, 9.12, 43.56], [0.02, 7.3, 43.54], [2.59, 7.47, 42.53], [6.13, 7.49, 42.47], [1.96, 5.76, 41.92], [6.65, 5.76, 41.88], [4.34, 6.98, 41.94], [0.02, 9.33, 40.58], [2.33, 8.11, 40.64], [6.28, 8.11, 40.59], [1.81, 5.14, 40.05], [6.92, 5.12, 39.99], [4.37, 9.66, 38.99], [0.05, 6.76, 38.96], [1.25, 8.69, 38.12], [7.46, 8.66, 38.14], [0.04, 7.84, 37.96], [4.38, 5.49, 37.63], [3.15, 6.31, 37.44], [5.58, 6.34, 37.45], [4.39, 9.12, 36.62], [0.04, 7.32, 36.59], [2.61, 7.5, 35.57], [6.14, 7.51, 35.56], [1.94, 5.84, 34.93], [6.8, 5.85, 34.91], [4.38, 6.94, 35.02], [0.04, 9.31, 33.71], [2.52, 8.21, 33.7], [6.22, 8.23, 33.7], [1.75, 5.14, 33.06], [6.99, 5.15, 33.04], [0.04, 6.8, 32.55], [1.25, 8.51, 31.34], [7.49, 8.52, 31.34], [0.04, 7.63, 31.26], [0.03, 6.77, 30.13]], "largest_force_eV_per_A": 0.232}, "run_times": ["structure search with the learned potential PET-MAD and D3 (276 atoms): 824 s on 16 vCPUs (Intel Xeon).", "r²SCAN+rVV10 potentials and edges of a bulk crystal in our DFT code, 2 runs (4 to 20 atoms): 6 to 8 s each on 16 vCPUs (AMD EPYC).", "HSE06 band edges of a bulk crystal in our DFT code, 2 runs (4 to 20 atoms): 12 to 26 s each on 16 vCPUs (Intel Xeon).", "r²SCAN+rVV10 relaxation of a slab in our DFT code, 3 runs (96 to 276 atoms): 76 to 2,796 s each on 16 vCPUs (AMD EPYC).", "r²SCAN+rVV10 single point of a slab in our DFT code (276 atoms): 517 s on 60 vCPUs (AMD EPYC).", "r²SCAN+rVV10 single point of a slab in our DFT code, 2 runs (96 to 180 atoms): 160 to 230 s each on 16 vCPUs (AMD EPYC, Intel Xeon)."]}